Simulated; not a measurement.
{"property": "how strain changes a point defect's energies", "host": "wurtzite GaN", "formula": "GaN", "defect": "P on a site of Ga", "symbol": "P_Ga", "method": "Plane-wave PAW DFT, in a supercell of 156 sites with one k-point away from Γ, Gaussian smearing of 0.01 eV and no symmetry, at 0 K and without vibrations, dispersion or spin–orbit coupling. Each charge starts from its own lowest site, structure and spin, which a search of many sites, rebonded shapes and random moves had found in r²SCAN and HSE06, without strain. HSE06 relaxed the atoms to 0.005 eV/Å without strain, and to 0.01 at each strain of the series. DD-r²SCAN and r²SCAN each moved the atoms again, without strain. Each method has its own lattice and elastic constants, and its cutoff's middle is 510 eV in HSE06, 570 eV in DD-r²SCAN and 570 eV in r²SCAN. DD-r²SCAN is a dielectric-dependent global hybrid on r²SCAN, whose 18.4% of exact exchange is the inverse of r²SCAN's optical permittivity. G₀W₀ gives only the slope of the host's gap, on r²SCAN's orbitals and lattice and among 6×6×2 k-points, and warned that its gap or screening isn't converged. Each relaxed cell was searched for lower electronic states. A strained one starts from the unstrained structure and magnetic order, so another form may come lower under strain. Dipoles come from the stress less the perfect supercell's, averaged over the defect's own symmetry. Charged formation energies have Kumagai and Oba's correction, with r²SCAN's static permittivity and its slope in the strain. Their dipoles take the band edge's own slope, in place of the program's estimated offset.", "known_error": "Against measurements, and as a share of their mean size, HSE06 missed the volumes of 12 dopants in Si, Ge, GaAs and diamond by 20% on average, the pressure shifts of 16 levels in Si, Ge, GaAs and InP by 19%, and the traceless dipoles of 6 defects in Si and diamond by 26%, with every clear sign right. Most of those levels' shifts are largely the band's own. No other host was checked, and so no oxide or nitride.", "definitions": "Strain and stress are positive in tension. The conventional cell's a lies along x and its b in the plane of x and y, and tensors are listed as xx, yy, zz, yz, xz and xy. The elastic dipole is minus the formation energy's slope in the strain, with the atoms' chemical potentials fixed. The relaxation volume is that energy's slope in the pressure, where 1 Å³ is 6.24 meV/GPa. It's the crystal's change of volume at a fixed number of sites. An atom's listed neighbours are only its nearest, and may leave out bonds that are over about a tenth longer. A charged defect's values depend on where its electrons go, and have the Fermi level tied to the valence band's top unless they name the conduction band. Where a strain splits either edge, dipoles and slopes take its mean, while the series takes the highest valence state and the lowest conduction one. Under biaxial strain the crystal is a film on the named plane with a free face, and under uniaxial stress a bar along the named direction with free sides, both by linear elasticity. The values hold only for the printed form and its copies under the host's symmetry. Any form on an unlike site or along an unlike bond (basal instead of along c, or the reverse) wasn't strained, though it can lie close in energy and have slopes of the other sign.", "notes": [], "host_crystal": {"space_group": "P6_3mc", "a_b_c_Å": {"HSE06": [3.185, 3.185, 5.178], "DD-r²SCAN": [3.171, 3.171, 5.157], "r²SCAN": [3.184, 3.184, 5.184]}, "volume_per_atom_Å3": {"HSE06": 11.37, "DD-r²SCAN": 11.23, "r²SCAN": 11.38}, "bulk_modulus_GPa": {"HSE06": 199, "DD-r²SCAN": 209, "r²SCAN": 196}, "elastic_constants_in_HSE06_GPa": {"C11": 368, "C12": 134, "C13": 96, "C33": 402, "C44": 101, "C66": 117}, "band_gap_eV": {"HSE06": 3.22, "DD-r²SCAN": 3.81, "r²SCAN": 2.37}, "gap_under_pressure_meV_per_GPa": {"HSE06": 38.6, "DD-r²SCAN": 37.6, "r²SCAN": 35.7, "G₀W₀": 46.2}, "dipole_to_add_per_unit_charge_for_the_conduction_band_in_HSE06_eV": [5.9, 5.9, 11.2, 0.0, 0.0, 0.0]}, "states": [{"charge": 2, "net_spin_μB": 0, "structure_in_HSE06": {"point_group_within_0.1_Å": "3m", "in_words": "One P has 4 N at 1.69 to 1.70 Å, and lies on a site of Ga, which in the perfect crystal has 4 neighbours at a mean 1.95 Å.", "nearest_atoms_Å": ["P 0.00 0.00 0.00", "N 1.38 0.80 -0.56", "N 0.00 -1.59 -0.56", "N -1.38 0.80 -0.56", "N 0.00 0.00 1.70"]}, "Bader_charges_and_volumes_in_HSE06": "P +3.44 e and 4.0 Å³; the perfect host's Ga +1.69 e and 9.1 Å³; the perfect host's N -1.69 e and 13.7 Å³", "elastic_dipole_eV": {"HSE06": [-4.8, -4.8, -10.2, 0.0, 0.0, 0.0], "DD-r²SCAN": [-4.8, -4.8, -10.5, 0.0, 0.0, 0.0], "r²SCAN": [-3.7, -3.7, -9.6, 0.0, 0.0, 0.0]}, "relaxation_volume_Å3": {"HSE06": -5.3, "DD-r²SCAN": -5.1, "r²SCAN": -4.6}, "relaxation_volume_with_the_Fermi_level_at_the_conduction_band_Å3": {"HSE06": 7.0, "DD-r²SCAN": 6.9, "r²SCAN": 6.8}, "slopes_of_the_formation_energy": {"meV_per_%_of_biaxial_strain": {"(0 0 1)": {"HSE06": 47, "DD-r²SCAN": 45, "r²SCAN": 28}}, "meV_per_%_of_strain_under_uniaxial_stress": {"[1 0 0]": {"HSE06": 16, "DD-r²SCAN": 15, "r²SCAN": 9}}}}], "agreement_of_the_methods": "Each of the defect's volumes and slopes has 3 methods. Of the 4 that aren't close to zero, they agree on every sign, and their range is a median 27% of the largest size.", "series_in_HSE06": {"hydrostatic_pressure": {"volume_change_%": [-1.5, 0.0, 1.5], "pressure_GPa": [3.09, 0.0, -2.88], "band_gap_eV": [3.341, 3.225, 3.11], "charge_+2": {"change_in_formation_energy_meV": [-100, 0, 96], "the_same_at_the_conduction_band_meV": [132, 0, -134], "mean_distance_from_P_to_its_4_nearest_N_Å": [1.685, 1.691, 1.697]}}, "biaxial_strain_on_(0 0 1)": {"strain_%": [-2.0, -1.0, 0.0, 1.0, 2.0], "stress_GPa": [-9.77, -4.71, 0.0, 4.37, 8.4], "volume_change_per_unit_strain": 1.52, "band_gap_eV": [3.321, 3.282, 3.225, 3.094, 2.944], "rise_of_the_valence_top_beyond_its_mean_slope_meV": [15, 4, 0, 62, 137], "charge_+2": {"change_in_formation_energy_meV": [-84, -44, 0, 163, 340], "the_same_at_the_conduction_band_meV": [108, 70, 0, -99, -222], "mean_distance_from_P_to_its_4_nearest_N_Å": [1.679, 1.685, 1.691, 1.697, 1.703]}}, "uniaxial_stress_along_[1 0 0]": {"strain_%": [-1.0, 0.0, 1.0], "stress_GPa": [-3.15, 0.0, 3.02], "volume_change_per_unit_strain": 0.52, "band_gap_eV": [3.206, 3.225, 3.166], "rise_of_the_valence_top_beyond_its_mean_slope_meV": [39, 0, 36], "charge_+2": {"change_in_formation_energy_meV": [61, 0, 85], "the_same_at_the_conduction_band_meV": [23, 0, -33], "mean_distance_from_P_to_its_4_nearest_N_Å": [1.689, 1.691, 1.693]}}}, "run_times": ["HSE06 relaxation and search for lower states of the perfect supercell, in the DFT code (156 atoms): 30 s on one H200.", "HSE06 relaxation and search for lower states, in the DFT code (156 atoms): 28 s on one H200.", "HSE06 relaxations and searches for lower states under strain of the perfect supercell, in the DFT code, 3 runs (156 atoms): 46 to 88 s each on one H200.", "HSE06 relaxations and searches for lower states under strain, in the DFT code (156 atoms): 220 s on one H200.", "DD-r²SCAN relaxation and search for lower states of the perfect supercell, in the DFT code (156 atoms): 40 s on one H200.", "DD-r²SCAN relaxation and search for lower states, in the DFT code (156 atoms): 45 s on one H200.", "r²SCAN relaxation and search for lower states of the perfect supercell, in the DFT code (156 atoms): 181 s on 8 vCPUs (AMD EPYC).", "r²SCAN relaxation and search for lower states, in the DFT code (156 atoms): 213 s on 8 vCPUs (AMD EPYC)."]}